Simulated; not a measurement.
{"material": "P-3m1 La₂O₂Se(0001) on Pm-3m BaZrO₃(100)", "family": "junctions of semiconductors and insulators", "design": {"substrate": "BaZrO3", "film": "La2O2Se", "fit": 1}, "method": "One abrupt interface between two stoichiometric slabs in vacuum, at 0 K, with the film strained to the substrate. Indices are on the axes of each space group's standard setting. Each crystal was relaxed beforehand in r²SCAN+rVV10 in VASP. The learned potential PET-MAD ranked its faces and endings, and with D3 chose the arrangement, and but for magnetic metals and some other magnets set the film's thinning and inner displacements and each slab's far face, which DFT holds as they are. r²SCAN+rVV10 in our DFT code (PAW, 480 eV, dipole correction) relaxed up to 6 Å on each side of the interface, and the same atoms of each slab alone, for up to three pairs of endings. The values are those of the pair with the highest work of separation less the cost of its two cuts, which is the potential's less what the bare slabs gain in DFT. Band edges are those of the unstrained bulk crystals in HSE06, plus any spin–orbit shift from r²SCAN in VASP, lined up by the atoms' potentials in each slab's middle, and followed to the interface along any field there.", "check_against_measurements": {"summary": "The valence offsets were compared with published measurements on 103 pairs, whatever face was measured, and the conduction offsets on 40, many of them derived from measured gaps. They were 0.91 and 0.93 eV off (root mean square). Half of the valence offsets were within 0.38 eV, but 19 missed by over 1 eV, and the worst by 3.9 eV. Sorted afterwards, those with a face that is said to be made neutral by a partly filled plane, or with a warning of a field, did no better than predicting no change, and those with a gap of over 6 eV were about 1.2 eV off. The work and the dipole are unchecked. About a fifth of the library was added after this comparison: most of its magnets, ordered alloys and semimetals, every crystal of over 24 atoms, and those with Pr, Nd or a noble gas.", "properties": {"valence offset": {"bar": "missed, with a mean error in a change of 0.92 eV, against a bar of 0.35 and 1.76 for predicting no change", "least_change_taken_as_resolved": "0.95 eV"}, "conduction offset": {"bar": "missed, with a mean error in a change of 0.70 eV, against a bar of 0.35 and 1.42 for predicting no change", "least_change_taken_as_resolved": "0.95 eV"}}}, "warnings": ["Nothing tests how far the two crystals would react in time, or whether this interface could be grown. Other faces, endings or oxygen contents can give very different values."], "caution": "Some of these results are doubtful; see the notes after them.", "substrate": {"formula": "BaZrO3", "space_group": "Pm-3m", "lattice_lengths_A": [4.195, 4.195, 4.195], "face": "(100)", "cells_in_the_ending": 1, "outer_planes_before_relaxing": "ZrO₂, BaO at 2.1 Å", "on_the_relaxed_bare_face": "each element's outermost atom lies at a depth of 0.0 Å for O, 0.0 Å for Zr and 1.9 Å for Ba", "hse06_gap_eV": 4.68, "r2scan_rvv10_gap_without_spin_orbit_coupling_eV": 3.74, "spin_orbit_coupling_included": true, "bare_ionisation_energy_eV": 6.45, "bare_electron_affinity_eV": 1.77}, "film": {"formula": "La2O2Se", "space_group": "P-3m1", "lattice_lengths_A": [4.074, 4.074, 7.153], "face": "(0001)", "cells_in_the_ending": 1, "outer_planes_before_relaxing": "O, La at 0.6 Å, Se at 2.7 Å", "on_the_relaxed_bare_face": "each element's outermost atom lies at a depth of 0.0 Å for O, 0.5 Å for La and 2.6 Å for Se", "note": "The lattice lengths are the unstrained crystal's, and the bare levels the strained film's.", "hse06_gap_eV": 3.26, "r2scan_rvv10_gap_without_spin_orbit_coupling_eV": 2.71, "spin_orbit_coupling_included": true, "bare_ionisation_energy_eV": 4.8, "bare_electron_affinity_eV": 1.54}, "fit": "6 cells of La₂O₂Se(0001) on 5 of BaZrO₃(100), with [11-20] along [010], in 88.0 Å² and 215 atoms; the film is strained by +3.0% and −0.9% in the plane and −0.7% along its normal", "values": {"valence_offset_eV": 1.62, "conduction_offset_eV": 0.2, "work_of_separation_J_per_m2": 1.28, "shortest_distance_across_A": 2.05, "interface_dipole_eV": -0.03, "alignment": "staggered (type II), with the lower conduction edge in BaZrO₃ and the higher valence edge in La₂O₂Se"}, "standard_errors": {}, "definitions": {"valence_offset_eV": "The film's valence edge less the substrate's.", "conduction_offset_eV": "The film's conduction edge less the substrate's.", "work_of_separation_J_per_m2": "The energy to part the interface into two relaxed slabs, with the film still strained.", "shortest_distance_across_A": "The shortest distance between an atom of the substrate and one of the film.", "interface_dipole_eV": "How far joining raises the film's levels against the substrate's, from where a common vacuum level puts them."}, "search": ["the learned potential PET-MAD, with D3's dispersion, relaxed 32 placings of 2 pairs of endings, and has a work of separation of 1.36 J/m² for this one", "BaZrO₃ ends, before relaxing and in one cell of its face, in ZrO₂, BaO at 2.1 Å", "La₂O₂Se ends, before relaxing and in one cell of its face, in O, La at 0.6 Å, Se at 2.7 Å"], "other_endings": ["in the same DFT with BaZrO₃ ending in BaO, ZrO₂ at 2.1 Å, which ranks 0.62 J/m² behind: valence offset +1.29 eV, conduction offset −0.13 eV, dipole +1.23 eV and work of separation 0.66 J/m², with a bare ionisation energy of 4.86 eV for BaZrO₃ and O–Ba nearest across (its joined cell's furthest atom, of O, moved 0.49 Å)"], "bonding": "shortest distance across 2.05 Å (O–Zr, the film's atom first); contacts within 1.17 times their covalent radii and 0.7 Å of both atoms' shortest: O–Zr 5.7 per nm² at 2.05–2.20 Å, La–O 9.1 per nm² at 2.53–3.06 Å", "structure": {"cell_A": [[4.195, 0.0, 0.0], [0.0, 20.974, 0.0], [0.0, 0.0, 53.76]], "symbols": "Ba O Zr O O Ba O Zr O O Ba O Zr O O Ba O Zr O O Ba O Zr O O Ba O Zr O O Ba O Zr O O Ba O Zr O O Ba O Zr O O Ba O Zr O O Ba O Zr O O Ba O Zr O O Ba O Zr O O Ba O Zr O O Ba O Zr O O Ba O Zr O O Ba O Zr O O Ba O Zr O O Ba O Zr O O Ba O Zr O O Ba O Zr O O Ba O Zr O O Ba O Zr O O Ba O Zr O O Ba O Zr O O O La Se La O O La Se La O O La Se La O O La Se La O O La Se La O O La Se La O O La Se La O O La Se La O O La Se La O O La Se La O O La Se La O O La Se La O O La Se La O O La Se La O O La Se La O O La Se La O O La Se La O O La Se La O", "substrate_atoms": 125, "positions_from_the_learned_potential_A": [[0.01, 0.0, 6.79], [2.09, 2.09, 6.64], [2.1, 2.1, 8.68], [4.19, 2.09, 8.71], [2.1, 20.97, 8.71], [0.0, 20.97, 10.85], [2.1, 2.1, 10.83], [2.1, 2.1, 12.92], [0.0, 2.1, 12.92], [2.1, 0.0, 12.92], [0.0, 0.0, 15.02], [2.1, 2.1, 15.02], [2.1, 2.1, 17.12], [0.0, 2.1, 17.12], [2.1, 0.0, 17.12], [0.0, 0.0, 19.21], [2.1, 2.1, 19.21], [2.12, 2.12, 21.3], [0.02, 2.09, 21.29], [2.11, 20.96, 21.34], [0.02, 0.01, 23.35], [2.16, 2.16, 23.39], [2.17, 2.07, 25.45], [0.08, 1.79, 25.53], [2.07, 20.88, 25.13], [0.01, 4.2, 6.79], [2.09, 6.29, 6.64], [2.1, 6.29, 8.68], [4.19, 6.29, 8.71], [2.1, 4.19, 8.71], [0.0, 4.19, 10.85], [2.1, 6.29, 10.83], [2.1, 6.29, 12.92], [0.0, 6.29, 12.92], [2.1, 4.19, 12.92], [0.0, 4.19, 15.02], [2.1, 6.29, 15.02], [2.1, 6.29, 17.12], [0.0, 6.29, 17.12], [2.1, 4.19, 17.12], [0.0, 4.19, 19.21], [2.1, 6.29, 19.21], [2.12, 6.28, 21.32], [0.02, 6.31, 21.35], [2.11, 4.21, 21.29], [0.08, 4.23, 23.54], [2.22, 6.24, 23.47], [2.25, 6.39, 25.56], [0.17, 6.26, 25.67], [2.26, 4.13, 25.58], [0.01, 8.39, 6.79], [2.09, 10.48, 6.64], [2.1, 10.49, 8.68], [4.19, 10.48, 8.71], [2.1, 8.39, 8.71], [0.0, 8.39, 10.85], [2.1, 10.49, 10.83], [2.1, 10.49, 12.92], [0.0, 10.49, 12.92], [2.1, 8.39, 12.92], [0.0, 8.39, 15.02], [2.1, 10.49, 15.02], [2.1, 10.49, 17.12], [0.0, 10.49, 17.12], [2.1, 8.39, 17.12], [0.0, 8.39, 19.21], [2.1, 10.49, 19.21], [2.05, 10.5, 21.3], [4.14, 10.49, 21.31], [2.08, 8.4, 21.36], [4.14, 8.4, 23.42], [1.86, 10.65, 23.39], [1.75, 10.53, 25.45], [3.84, 10.47, 25.61], [2.02, 8.45, 25.24], [0.01, 12.59, 6.79], [2.09, 14.68, 6.64], [2.1, 14.68, 8.68], [4.19, 14.67, 8.71], [2.1, 12.58, 8.71], [0.0, 12.58, 10.85], [2.1, 14.68, 10.83], [2.1, 14.68, 12.92], [0.0, 14.68, 12.92], [2.1, 12.58, 12.92], [0.0, 12.58, 15.02], [2.1, 14.68, 15.02], [2.1, 14.68, 17.12], [0.0, 14.68, 17.12], [2.1, 12.58, 17.12], [0.0, 12.58, 19.21], [2.1, 14.68, 19.21], [2.1, 14.69, 21.28], [0.01, 14.67, 21.35], [2.08, 12.6, 21.3], [4.12, 12.62, 23.39], [2.17, 14.75, 23.43], [2.24, 14.72, 25.5], [0.1, 14.57, 25.61], [1.9, 12.61, 25.58], [0.01, 16.78, 6.79], [2.09, 18.87, 6.64], [2.1, 18.88, 8.68], [4.19, 18.87, 8.71], [2.1, 16.78, 8.71], [0.0, 16.78, 10.85], [2.1, 18.87, 10.83], [2.1, 18.88, 12.92], [0.0, 18.88, 12.92], [2.1, 16.78, 12.92], [0.0, 16.78, 15.02], [2.1, 18.88, 15.02], [2.1, 18.88, 17.12], [0.0, 18.88, 17.12], [2.1, 16.78, 17.12], [0.0, 16.78, 19.21], [2.1, 18.88, 19.21], [2.1, 18.87, 21.27], [0.01, 18.84, 21.29], [2.1, 16.75, 21.22], [0.03, 16.78, 23.33], [2.09, 18.57, 23.34], [2.14, 18.86, 25.39], [0.01, 19.03, 25.43], [2.2, 16.76, 25.8], [2.75, 2.86, 47.12], [0.65, 4.05, 46.59], [2.74, 5.2, 44.52], [2.74, 2.85, 42.46], [0.64, 4.0, 41.84], [2.74, 2.87, 40.08], [0.65, 4.02, 39.46], [2.74, 5.18, 37.41], [2.74, 2.85, 35.36], [0.64, 4.0, 34.74], [2.74, 2.87, 32.98], [0.61, 3.99, 32.39], [2.64, 5.3, 30.53], [2.58, 3.1, 28.65], [0.49, 4.05, 28.14], [0.65, 20.34, 47.12], [2.74, 0.55, 46.59], [0.64, 1.7, 44.52], [0.65, 20.33, 42.46], [2.74, 0.51, 41.84], [0.65, 20.35, 40.08], [2.74, 0.52, 39.46], [0.64, 1.69, 37.41], [0.65, 20.33, 35.36], [2.74, 0.51, 34.74], [0.65, 20.35, 32.98], [2.72, 0.48, 32.33], [0.54, 1.61, 30.34], [0.26, 20.83, 27.35], [2.25, 1.22, 27.4], [2.75, 16.84, 47.12], [0.65, 18.03, 46.59], [2.74, 19.18, 44.52], [2.74, 16.84, 42.46], [0.64, 17.98, 41.84], [2.74, 16.85, 40.08], [0.65, 18.0, 39.46], [2.74, 19.17, 37.41], [2.74, 16.84, 35.36], [0.64, 17.98, 34.74], [2.74, 16.85, 32.98], [0.66, 18.04, 32.32], [2.83, 19.13, 30.36], [2.48, 16.96, 28.31], [1.95, 19.08, 27.43], [0.65, 13.35, 47.12], [2.74, 14.54, 46.59], [0.64, 15.68, 44.52], [0.65, 13.34, 42.46], [2.74, 14.49, 41.84], [0.65, 13.36, 40.08], [2.74, 14.5, 39.46], [0.64, 15.67, 37.41], [0.65, 13.34, 35.36], [2.74, 14.49, 34.74], [0.65, 13.36, 32.98], [2.73, 14.52, 32.35], [0.48, 15.66, 30.06], [0.52, 13.2, 27.83], [2.37, 14.52, 27.61], [2.75, 9.85, 47.12], [0.65, 11.04, 46.59], [2.74, 12.19, 44.52], [2.74, 9.84, 42.46], [0.64, 10.99, 41.84], [2.74, 9.86, 40.08], [0.65, 11.01, 39.46], [2.74, 12.17, 37.41], [2.74, 9.84, 35.36], [0.64, 10.99, 34.74], [2.74, 9.86, 32.98], [0.66, 11.0, 32.32], [2.84, 12.1, 30.12], [3.29, 9.56, 28.12], [1.37, 10.58, 27.58], [0.65, 6.35, 47.12], [2.74, 7.55, 46.59], [0.64, 8.69, 44.52], [0.65, 6.35, 42.46], [2.74, 7.5, 41.84], [0.65, 6.37, 40.08], [2.74, 7.51, 39.46], [0.64, 8.68, 37.41], [0.65, 6.35, 35.36], [2.74, 7.5, 34.74], [0.65, 6.37, 32.98], [2.77, 7.52, 32.4], [0.79, 8.63, 30.34], [0.41, 6.2, 28.39], [2.5, 7.04, 27.59]], "relaxed_positions_A": [[0.01, 0.0, 6.79], [2.09, 2.09, 6.64], [2.1, 2.1, 8.68], [4.19, 2.09, 8.71], [2.1, 20.97, 8.71], [0.0, 20.97, 10.85], [2.1, 2.1, 10.83], [2.1, 2.1, 12.92], [0.0, 2.1, 12.92], [2.1, 0.0, 12.92], [0.0, 0.0, 15.02], [2.1, 2.1, 15.02], [2.1, 2.1, 17.12], [0.0, 2.1, 17.12], [2.1, 0.0, 17.12], [0.0, 0.0, 19.21], [2.1, 2.1, 19.21], [2.12, 2.12, 21.31], [0.02, 2.09, 21.29], [2.11, 20.96, 21.34], [0.03, 0.01, 23.36], [2.15, 2.17, 23.4], [2.16, 2.05, 25.45], [0.07, 1.79, 25.54], [2.1, 20.88, 25.09], [0.01, 4.2, 6.79], [2.09, 6.29, 6.64], [2.1, 6.29, 8.68], [4.19, 6.29, 8.71], [2.1, 4.19, 8.71], [0.0, 4.19, 10.85], [2.1, 6.29, 10.83], [2.1, 6.29, 12.92], [0.0, 6.29, 12.92], [2.1, 4.19, 12.92], [0.0, 4.19, 15.02], [2.1, 6.29, 15.02], [2.1, 6.29, 17.12], [0.0, 6.29, 17.12], [2.1, 4.19, 17.12], [0.0, 4.19, 19.21], [2.1, 6.29, 19.21], [2.12, 6.29, 21.34], [0.02, 6.31, 21.35], [2.11, 4.21, 21.28], [0.08, 4.23, 23.57], [2.22, 6.25, 23.48], [2.25, 6.39, 25.57], [0.18, 6.26, 25.69], [2.26, 4.13, 25.58], [0.01, 8.39, 6.79], [2.09, 10.48, 6.64], [2.1, 10.49, 8.68], [4.19, 10.48, 8.71], [2.1, 8.39, 8.71], [0.0, 8.39, 10.85], [2.1, 10.49, 10.83], [2.1, 10.49, 12.92], [0.0, 10.49, 12.92], [2.1, 8.39, 12.92], [0.0, 8.39, 15.02], [2.1, 10.49, 15.02], [2.1, 10.49, 17.12], [0.0, 10.49, 17.12], [2.1, 8.39, 17.12], [0.0, 8.39, 19.21], [2.1, 10.49, 19.21], [2.05, 10.5, 21.3], [4.14, 10.49, 21.29], [2.08, 8.4, 21.36], [4.14, 8.41, 23.44], [1.86, 10.66, 23.38], [1.78, 10.54, 25.43], [3.87, 10.52, 25.44], [2.04, 8.46, 25.28], [0.01, 12.59, 6.79], [2.09, 14.68, 6.64], [2.1, 14.68, 8.68], [4.19, 14.67, 8.71], [2.1, 12.58, 8.71], [0.0, 12.58, 10.85], [2.1, 14.68, 10.83], [2.1, 14.68, 12.92], [0.0, 14.68, 12.92], [2.1, 12.58, 12.92], [0.0, 12.58, 15.02], [2.1, 14.68, 15.02], [2.1, 14.68, 17.12], [0.0, 14.68, 17.12], [2.1, 12.58, 17.12], [0.0, 12.58, 19.21], [2.1, 14.68, 19.21], [2.1, 14.69, 21.29], [0.01, 14.68, 21.34], [2.09, 12.6, 21.28], [4.12, 12.62, 23.41], [2.17, 14.76, 23.44], [2.25, 14.72, 25.52], [0.11, 14.58, 25.58], [1.93, 12.62, 25.62], [0.01, 16.78, 6.79], [2.09, 18.87, 6.64], [2.1, 18.88, 8.68], [4.19, 18.87, 8.71], [2.1, 16.78, 8.71], [0.0, 16.78, 10.85], [2.1, 18.87, 10.83], [2.1, 18.88, 12.92], [0.0, 18.88, 12.92], [2.1, 16.78, 12.92], [0.0, 16.78, 15.02], [2.1, 18.88, 15.02], [2.1, 18.88, 17.12], [0.0, 18.88, 17.12], [2.1, 16.78, 17.12], [0.0, 16.78, 19.21], [2.1, 18.88, 19.21], [2.11, 18.87, 21.29], [0.01, 18.85, 21.29], [2.1, 16.76, 21.21], [0.04, 16.77, 23.35], [2.09, 18.56, 23.35], [2.14, 18.87, 25.4], [0.01, 19.04, 25.45], [2.21, 16.77, 25.82], [2.73, 2.85, 47.14], [0.63, 4.04, 46.6], [2.73, 5.18, 44.54], [2.73, 2.84, 42.48], [0.63, 3.99, 41.85], [2.73, 2.86, 40.1], [0.63, 4.01, 39.47], [2.73, 5.17, 37.42], [2.73, 2.84, 35.38], [0.63, 3.99, 34.75], [2.73, 2.86, 33.0], [0.6, 3.97, 32.41], [2.63, 5.28, 30.54], [2.58, 3.05, 28.67], [0.48, 4.02, 28.16], [0.63, 20.32, 47.14], [2.73, 0.54, 46.6], [0.63, 1.69, 44.54], [0.63, 20.32, 42.48], [2.73, 0.49, 41.85], [0.63, 20.34, 40.1], [2.73, 0.51, 39.47], [0.63, 1.68, 37.42], [0.63, 20.32, 35.38], [2.73, 0.49, 34.75], [0.63, 20.34, 33.0], [2.71, 0.47, 32.35], [0.53, 1.56, 30.34], [0.21, 20.8, 27.4], [2.24, 1.17, 27.41], [2.73, 16.83, 47.14], [0.63, 18.02, 46.6], [2.73, 19.17, 44.54], [2.73, 16.82, 42.48], [0.63, 17.97, 41.85], [2.73, 16.84, 40.1], [0.63, 17.99, 39.47], [2.73, 19.15, 37.42], [2.73, 16.82, 35.38], [0.63, 17.97, 34.75], [2.73, 16.84, 33.0], [0.65, 18.03, 32.33], [2.83, 19.12, 30.37], [2.48, 16.94, 28.33], [1.98, 19.09, 27.43], [0.63, 13.33, 47.14], [2.73, 14.52, 46.6], [0.63, 15.67, 44.54], [0.63, 13.33, 42.48], [2.73, 14.48, 41.85], [0.63, 13.34, 40.1], [2.73, 14.49, 39.47], [0.63, 15.66, 37.42], [0.63, 13.33, 35.38], [2.73, 14.48, 34.75], [0.63, 13.34, 33.0], [2.72, 14.51, 32.36], [0.48, 15.64, 30.11], [0.57, 13.16, 27.86], [2.38, 14.53, 27.62], [2.73, 9.84, 47.14], [0.63, 11.03, 46.6], [2.73, 12.18, 44.54], [2.73, 9.83, 42.48], [0.63, 10.98, 41.85], [2.73, 9.85, 40.1], [0.63, 11.0, 39.47], [2.73, 12.16, 37.42], [2.73, 9.83, 35.38], [0.63, 10.98, 34.75], [2.73, 9.85, 33.0], [0.65, 11.0, 32.35], [2.81, 12.08, 30.13], [3.1, 9.52, 28.23], [1.26, 10.59, 27.57], [0.63, 6.34, 47.14], [2.73, 7.53, 46.6], [0.63, 8.68, 44.54], [0.63, 6.34, 42.48], [2.73, 7.48, 41.85], [0.63, 6.35, 40.1], [2.73, 7.5, 39.47], [0.63, 8.67, 37.42], [0.63, 6.34, 35.38], [2.73, 7.48, 34.75], [0.63, 6.35, 33.0], [2.76, 7.51, 32.43], [0.77, 8.63, 30.34], [0.41, 6.18, 28.4], [2.49, 7.04, 27.61]], "largest_force_eV_per_A": 0.049}, "notes_on_the_results": {"warnings": ["The joined cell has rearranged, moving an atom of O in La₂O₂Se by 1.8 Å, and another search could end elsewhere."]}, "run_times": ["structure search with the learned potential PET-MAD and D3 (215 atoms): 485 s on 16 vCPUs (AMD EPYC).", "r²SCAN+rVV10 potentials and edges of a bulk crystal in our DFT code, 2 runs (5 atoms): 5 s each on 16 vCPUs (AMD EPYC).", "HSE06 band edges of a bulk crystal in our DFT code, 2 runs (5 atoms): 5 to 7 s each on 16 vCPUs (AMD EPYC).", "r²SCAN+rVV10 relaxation of a slab in our DFT code, 5 runs (90 to 215 atoms): 85 to 2,287 s each on 16 vCPUs (AMD EPYC, Intel Xeon).", "r²SCAN+rVV10 single point of a slab in our DFT code, 2 runs (215 atoms): 260 to 331 s each on 60 vCPUs (Intel Xeon).", "r²SCAN+rVV10 single point of a slab in our DFT code, 3 runs (90 to 125 atoms): 80 to 162 s each on 16 vCPUs (AMD EPYC, Intel Xeon)."]}